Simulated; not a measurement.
{"formula": "MnPt12Al3", "space_group": "P4/mmm", "property": "magnetic ground state among collinear orders", "method": {"name": "r²SCAN", "program": "dft", "known_error": "On metals of V to Ni other than oxides and halides in our tests, it told rightly whether a magnet has a net moment or is an antiferromagnet in 82 of 96, made strong magnets' net moments 14% too large on average, and gave moments to 13 of 22 that have no magnetic order. Its competing phases and elements may have used any of our builds. Put on one zero, their energies agreed within 0.13 meV per atom in nine of ten, but about one magnetic run in fifty ended in another state."}, "notes": ["The moments are spins alone, and a site's is that within a sphere whose radius is about 0.4 of its atom's shortest bond.", "A label such as Pt1 counts that element's sites, in the structure's order.", "The values with spin–orbit coupling rest on a further run, with no atom moved and the spins started along c. All the others leave it out.", "Plain r²SCAN's moments in the antiferromagnetic metals that we tested were about right where the measured ones are large, but 1 to 2 μB too high where those are about 2 μB or less. Plain r²SCAN also gives moments, small or large, to many metals that have no magnetic order."], "caution": "Some of these results are doubtful; see the notes after them.", "values": {"magnetic_order": "antiferromagnetic", "kind_of_order_is_decided_in_this_method": false, "net_moment_μB_per_formula_unit": 0.0, "site_moments_μB": {"Mn": [4.07, -4.07], "Pt1": [0.16, -0.16], "Pt4": [0.11, -0.11]}, "with_spin_orbit": {"sizes_of_spin_moments_μB": {"Mn": 4.05}}, "without_it_on_the_same_k_points": {"sizes_of_spin_moments_μB": {"Mn": 4.07}}, "list_of_orders": [{"order": "the ground state's order (spins opposed in none of the Mn–Mn pairs at 3.90 Å and all at 15.56 Å)", "energy_meV_per_magnetic_atom": -7.2}, {"order": "parallel spins", "energy_meV_per_magnetic_atom": 0}, {"order": "spins opposed in 1/4 of the Mn–Mn pairs at 3.90 Å and none at 15.56 Å", "energy_meV_per_magnetic_atom": 47}, {"order": "spins opposed in half of the Mn–Mn pairs at 3.90 Å and all at 15.56 Å", "energy_meV_per_magnetic_atom": 51}, {"order": "spins opposed in all of the Mn–Mn pairs at 3.90 Å and all at 15.56 Å", "energy_meV_per_magnetic_atom": 83}]}, "structure": {"cell": {"a": 3.897, "c": 15.564}, "sites": [["Mn", "1a", 0, 0, 0], ["Pt", "1c", 0.5, 0.5, 0], ["Pt", "1d", 0.5, 0.5, 0.5], ["Pt", "2h", 0.5, 0.5, 0.2512], ["Pt", "4i", 0, 0.5, 0.1268], ["Pt", "4i", 0, 0.5, 0.3753], ["Al", "1b", 0, 0, 0.5], ["Al", "2g", 0, 0, 0.2503]], "relaxed_in": "r²SCAN", "starting_structure": "a guess, made by putting other elements into a known structure and scaling its cell"}, "ground_state": {"method": "r²SCAN", "program": "dft", "energy_above_hull_meV_per_atom": 17}, "notes_on_the_results": {"notes": ["By their coarse meshes of k-points, the list's energies can be several meV off.", "The magnetic order is undecided, since the lowest states are too close to rank with confidence. One of them has a net moment of 4.5 μB per formula unit, and the values are for another. Spins are parallel out to 14.05 Å, and opposed in all of the Mn–Mn pairs at 15.56 Å and in none at 15.59 Å. The spins form alternating (001) layers, 15.6 Å apart.", "This is the lowest state found from seven collinear starts. The list's distances and energies, per Mn, are from rougher runs with fewer k-points, on the structure relaxed from parallel spins. With the full k-points, and relaxed only where that promised a gain, this state lies 3.5 meV per Mn below parallel spins. Relaxing this order promised next to no gain, so its structure is the one to which the parallel start relaxed. The list leaves out further states, from +53 up."]}}